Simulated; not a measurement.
{"series": "Pairs of F on a site of O with a defect between the sites in monoclinic HfO2, at the charge +2", "what_changes": "the partner", "about": "These values are gathered from the members' own records, and the series may have further members that aren't given here. A pair of members is compared in the methods that have both. The methods disagree on it if two put it in opposite orders, each by more than any stated margin, and it's otherwise too close to tell if one is within that margin. Signs are counted likewise. A percentage is null where the mean size is within the margin. Agreement between methods doesn't show that they're right.", "quantities": [{"quantity": "the relaxation volume with the Fermi level tied to the conduction band's edge, in Å³", "methods_and_checks": ["Plane-wave PAW DFT, from supercells' stresses, with each method on its own lattice. Against measurements, and as a share of their mean size, HSE06 missed the volumes of 12 dopants in Si, Ge, GaAs and diamond by 20% on average, the pressure shifts of 16 levels in Si, Ge, GaAs and InP by 19%, and the traceless dipoles of 6 defects in Si and diamond by 26%, with every clear sign right. Most of those levels' shifts are largely the band's own. No other host was checked, and so no oxide or nitride."], "members": [{"member": "an interstitial H", "note": "In the search this pair lay above its separated parts at every Fermi level, so it isn't bound, and would last only while they can't move.", "HSE06": 1.5, "DD-r²SCAN": 1.8, "r²SCAN": 1.6}, {"member": "an interstitial N", "note": "In the search this pair lay above its separated parts at every Fermi level, so it isn't bound, and would last only while they can't move.", "HSE06": 3.6, "DD-r²SCAN": 5.1, "r²SCAN": 5.1}], "agreement": {"margin": 0.7, "all methods": {"on_each_member's_sign": {"agree": 2, "disagree": 0}, "on_each_pair's_order": {"agree": 1, "disagree": 0}}, "DD-r²SCAN against HSE06": {"on_each_member's_sign": {"agree": 2, "disagree": 0}, "on_each_pair's_order": {"agree": 1, "disagree": 0}, "mean_difference": 0.9, "mean_absolute_difference_as_percent_of_the_mean_size": 35.3, "mean_absolute_difference_in_changes_between_members_as_percent_of_their_mean_size": 57.1}, "r²SCAN against HSE06": {"on_each_member's_sign": {"agree": 2, "disagree": 0}, "on_each_pair's_order": {"agree": 1, "disagree": 0}, "mean_difference": 0.8, "mean_absolute_difference_as_percent_of_the_mean_size": 31.4, "mean_absolute_difference_in_changes_between_members_as_percent_of_their_mean_size": 66.7}}}]}